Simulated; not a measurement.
{"series": "added HX (7.6 per nm², or 2 for each (1×1) cell of the unreconstructed face), on aminated monoclinic HfO₂(001), with 3.8 bridging NH₂ and 3.8 bridging OH per nm²", "what_changes": "the halogen X", "about": "These values are gathered from the members' own records, and the series may have further members that aren't given here. A pair of members is compared in the methods that have both. The methods disagree on it if two put it in opposite orders, each by more than any stated margin, and it's otherwise too close to tell if one is within that margin. Signs are counted likewise. A percentage is null where the mean size is within the margin. Agreement between methods doesn't show that they're right.", "quantities": [{"quantity": "the mean energy of HX(g) → HX(surface, split or whole), in eV", "methods_and_checks": ["r²SCAN+rVV10, on the lowest structures that a search on learned potentials and DFT's relaxations found. A mean or a change counts from the starting surface. RPBE, rev-vdW-DF2 and HSE06 are single points on the r²SCAN+rVV10 structures and lattice, and of those only rev-vdW-DF2 has dispersion. The cell keeps the untreated lattice, so a modified layer can be strained. Energies have no zero-point, thermal or spin–orbit terms, and none is a barrier. These values haven't been checked against measurements. "], "members": [{"member": "F", "note": "Back bonds broken in the cell: 8 (8 of them to the starting surface's bridging OH, NHₓ or F). Added atoms that lie beneath a neighbour, other than H on N, O or a halogen: 0. Still whole: 0 of the 8 HF. Formed, and still on the surface: 2 NH₃ and 2 NH₄⁺. Its own record lists a doubt.", "r²SCAN+rVV10": -1.8, "RPBE": -1.29, "rev-vdW-DF2": -1.63, "HSE06": -1.54}, {"member": "Cl", "note": "Back bonds broken in the cell: 7 (7 of them to the starting surface's bridging OH, NHₓ or F). Added atoms that lie beneath a neighbour, other than H on N, O or a halogen: 0. Still whole: 0 of the 8 HCl. Formed, and still on the surface: 1 NH₃ (1 bonded to an atom of the surface) and 3 NH₄⁺. Its own record lists a doubt.", "r²SCAN+rVV10": -1.43, "RPBE": -0.82, "rev-vdW-DF2": -1.29, "HSE06": -1.16}], "agreement": {"margin": 0.03, "all methods": {"on_each_member's_sign": {"agree": 2, "disagree": 0}, "on_each_pair's_order": {"agree": 1, "disagree": 0}}, "RPBE against r²SCAN+rVV10": {"on_each_member's_sign": {"agree": 2, "disagree": 0}, "on_each_pair's_order": {"agree": 1, "disagree": 0}, "mean_difference": 0.56, "mean_absolute_difference_as_percent_of_the_mean_size": 34.7, "mean_absolute_difference_in_changes_between_members_as_percent_of_their_mean_size": 27.0}, "rev-vdW-DF2 against r²SCAN+rVV10": {"on_each_member's_sign": {"agree": 2, "disagree": 0}, "on_each_pair's_order": {"agree": 1, "disagree": 0}, "mean_difference": 0.155, "mean_absolute_difference_as_percent_of_the_mean_size": 9.6, "mean_absolute_difference_in_changes_between_members_as_percent_of_their_mean_size": 8.1}, "HSE06 against r²SCAN+rVV10": {"on_each_member's_sign": {"agree": 2, "disagree": 0}, "on_each_pair's_order": {"agree": 1, "disagree": 0}, "mean_difference": 0.265, "mean_absolute_difference_as_percent_of_the_mean_size": 16.4, "mean_absolute_difference_in_changes_between_members_as_percent_of_their_mean_size": 2.7}}}, {"quantity": "the rise of the vacuum level over the slab's inside, in eV", "methods_and_checks": ["r²SCAN+rVV10, on the lowest structures that a search on learned potentials and DFT's relaxations found. A mean or a change counts from the starting surface. RPBE, rev-vdW-DF2 and HSE06 are single points on the r²SCAN+rVV10 structures and lattice, and of those only rev-vdW-DF2 has dispersion. The cell keeps the untreated lattice, so a modified layer can be strained. Energies have no zero-point, thermal or spin–orbit terms, and none is a barrier. These values haven't been checked against measurements. A rebuilt layer's shift of levels depends on the structure that its search ended in, which all the methods share. In 76 such layers a second search moved it by a mean 22% (0.24 eV) in r²SCAN+rVV10, and by up to 2 eV, with a change of sign. It moved 78 plain overlayers' shifts by a mean 4%, and seven of those by 0.05 to 0.5 eV."], "members": [{"member": "F", "note": "Its own record lists a doubt.", "RPBE": -0.92, "HSE06": -0.88}, {"member": "Cl", "note": "Its own record lists a doubt.", "RPBE": 0.53, "rev-vdW-DF2": 0.47, "HSE06": 0.52}]}, {"quantity": "the energy to take off HfX₄(g), in eV", "methods_and_checks": ["r²SCAN+rVV10. Each value is one local removal from the lowest structure that a search found, with ligands from within 5 Å. What stays behind was only relaxed, so a value is an upper bound, and can jump by several eV between members with the atom that was within reach and how well its hole heals. All the methods share those structures, so their agreement doesn't make such a jump a trend in etching. None has been checked against a measurement. RPBE, rev-vdW-DF2 and HSE06 are single points on the r²SCAN+rVV10 structures and lattice, and of those only rev-vdW-DF2 has dispersion. The cell keeps the untreated lattice, so a modified layer can be strained. Energies have no zero-point, thermal or spin–orbit terms, and none is a barrier."], "members": [{"member": "F", "note": "Bonds cut: 5 Hf–O and 5 Hf–F. It had 2 of its 4 ligands, and took 2 from other atoms. Its own record lists a doubt.", "RPBE": 2.5, "rev-vdW-DF2": 5.23, "HSE06": 4.62}, {"member": "Cl", "note": "Bonds cut: 5 Hf–O and 3 Hf–Cl. It had 2 of its 4 ligands, and took 2 from other atoms. Its own record lists a doubt.", "RPBE": 0.43, "rev-vdW-DF2": 3.12, "HSE06": 2.32}]}, {"quantity": "the energy to take off H₂O(g), in eV", "methods_and_checks": ["r²SCAN+rVV10. Each value is one local removal from the lowest structure that a search found, with ligands from within 5 Å. What stays behind was only relaxed, so a value is an upper bound, and can jump by several eV between members with the atom that was within reach and how well its hole heals. All the methods share those structures, so their agreement doesn't make such a jump a trend in etching. None has been checked against a measurement. RPBE, rev-vdW-DF2 and HSE06 are single points on the r²SCAN+rVV10 structures and lattice, and of those only rev-vdW-DF2 has dispersion. The cell keeps the untreated lattice, so a modified layer can be strained. Energies have no zero-point, thermal or spin–orbit terms, and none is a barrier."], "members": [{"member": "F", "note": "Bonds cut: 2 Hf–O and 1 O–H. It had 1 of its 2 ligands, and took 1 from other atoms. Its own record lists a doubt.", "RPBE": 1.08, "rev-vdW-DF2": 1.83, "HSE06": 1.72}, {"member": "Cl", "note": "Bonds cut: 2 Hf–O and 1 O–H. It had 1 of its 2 ligands, and took 1 from other atoms. Its own record lists a doubt.", "RPBE": 0.74, "rev-vdW-DF2": 1.54, "HSE06": 1.44}]}]}